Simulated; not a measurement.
{"formula": "Ba3WO6", "space_group": "P1", "property": "Bader charges", "method": {"name": "r²SCAN, with Bader's analysis of the density", "program": "our DFT code", "known_error": "In our tests on over 100 crystals, our DFT code's and VASP's mean charges of an element differed by 0.01 e in the median, and by about 0.3 e at most, in perchlorates, where our DFT code's match a calculation with all the electrons."}, "notes": ["Sites are numbered by element in the order of the structure's list, and are given only where an element's atoms differ by 0.05 e or more.", "A Bader charge is not an oxidation state: in a salt it's usually smaller, and in an alloy it also counts how the atoms share the space.", "Our own script averages the atoms' charges, and gives any maximum of the density on a bond between two like atoms of a non-metal or metalloid to those atoms.", "The values leave out spin–orbit coupling.", "The remaining notes are on the crystal's structure and ground state.", "In a wide-gap oxide of Ti, V, Nb, Ta, Mo or W, the gap in r²SCAN is typically 0 to 15% below the measured edge of absorption, by our tests."], "caution": "The crystal's structure or ground state is in some doubt; see the notes after the results.", "values": {"mean_charges_e": {"Ba": 1.58, "W": 3.11, "O": -1.31}, "charges_of_unlike_sites_e": {"Ba1": 1.57, "Ba2": 1.55, "Ba3": 1.6, "Ba4": 1.6, "Ba5": 1.59, "Ba6": 1.59, "Ba7": 1.55, "Ba8": 1.58, "Ba9": 1.53, "Ba10": 1.58, "Ba11": 1.59, "Ba12": 1.58, "Ba13": 1.58, "Ba14": 1.57, "Ba15": 1.59, "Ba16": 1.58, "Ba17": 1.61, "Ba18": 1.6, "O1": -1.31, "O2": -1.29, "O3": -1.31, "O4": -1.3, "O5": -1.31, "O6": -1.31, "O7": -1.37, "O8": -1.34, "O9": -1.32, "O10": -1.26, "O11": -1.34, "O12": -1.29, "O13": -1.28, "O14": -1.29, "O15": -1.33, "O16": -1.29, "O17": -1.28, "O18": -1.33, "O19": -1.31, "O20": -1.32, "O21": -1.32, "O22": -1.31, "O23": -1.31, "O24": -1.32, "O25": -1.35, "O26": -1.3, "O27": -1.3, "O28": -1.31, "O29": -1.3, "O30": -1.24, "O31": -1.31, "O32": -1.3, "O33": -1.31, "O34": -1.31, "O35": -1.29, "O36": -1.32}, "mean_basin_volumes_Å3": {"Ba": 22.9, "W": 8.7, "O": 14.2}}, "structure": {"cell": {"a": 10.686, "b": 10.559, "c": 10.661, "alpha": 79.94, "beta": 69.73, "gamma": 59.86}, "sites": [["Ba", "1a", 0, 0, 0], ["Ba", "1a", 0.0296, 0.0684, 0.6357], ["Ba", "1a", 0.1029, 0.3801, 0.3822], ["Ba", "1a", 0.0813, 0.7539, 0.5051], ["Ba", "1a", 0.2264, 0.661, 0.128], ["Ba", "1a", 0.2945, 0.2994, -0.0055], ["Ba", "1a", 0.3084, 0.0483, 0.81], ["Ba", "1a", 0.3664, 0.3555, 0.596], ["Ba", "1a", 0.3958, 0.0194, 0.4504], ["Ba", "1a", 0.4894, 0.6767, 0.337], ["Ba", "1a", 0.569, 0.7329, 0.9551], ["Ba", "1a", 0.6076, 0.0177, 0.1069], ["Ba", "1a", 0.6655, 0.3452, 0.8948], ["Ba", "1a", 0.7067, 0.3701, 0.5442], ["Ba", "1a", 0.7159, 0.71, 0.5921], ["Ba", "1a", 0.7731, 0.0389, 0.3665], ["Ba", "1a", 0.871, 0.3724, 0.1366], ["Ba", "1a", 0.9872, 0.6691, 0.8829], ["W", "1a", 0.0089, 0.3805, 0.7384], ["W", "1a", 0.177, 0.0303, 0.2446], ["W", "1a", 0.3447, 0.692, 0.7531], ["W", "1a", 0.5187, 0.3618, 0.2389], ["W", "1a", 0.6753, 0.0374, 0.7421], ["W", "1a", 0.8516, 0.6849, 0.2399], ["O", "1a", 0.033, 0.5156, 0.1476], ["O", "1a", 0.0581, 0.5204, 0.6236], ["O", "1a", 0.065, 0.9298, 0.2498], ["O", "1a", 0.1389, 0.1226, 0.0801], ["O", "1a", 0.1363, 0.8147, 0.7505], ["O", "1a", 0.1478, 0.359, 0.8271], ["O", "1a", 0.1919, 0.2226, 0.6127], ["O", "1a", 0.2158, 0.9288, 0.4145], ["O", "1a", 0.2963, 0.1258, 0.2348], ["O", "1a", 0.2848, 0.565, 0.8766], ["O", "1a", 0.2985, 0.8046, 0.9088], ["O", "1a", 0.3332, 0.518, 0.34], ["O", "1a", 0.3624, 0.8604, 0.1622], ["O", "1a", 0.3938, 0.5908, 0.5966], ["O", "1a", 0.4011, 0.8369, 0.6435], ["O", "1a", 0.4351, 0.3504, 0.1133], ["O", "1a", 0.4799, 0.2185, 0.3518], ["O", "1a", 0.5251, 0.0176, 0.9004], ["O", "1a", 0.5544, 0.5818, 0.7536], ["O", "1a", 0.5665, 0.5065, 0.1211], ["O", "1a", 0.5676, 0.0328, 0.6286], ["O", "1a", 0.6294, 0.3649, 0.3471], ["O", "1a", 0.553, 0.2485, 0.7533], ["O", "1a", 0.6745, 0.8529, 0.3381], ["O", "1a", 0.7185, 0.2029, 0.1367], ["O", "1a", 0.7408, 0.693, 0.1264], ["O", "1a", 0.7979, 0.8282, 0.7284], ["O", "1a", 0.7842, 0.5577, 0.3631], ["O", "1a", 0.7775, 0.0487, 0.8555], ["O", "1a", 0.8417, 0.5115, 0.8651], ["O", "1a", 0.8212, 1.0582, 0.5821], ["O", "1a", 0.8975, 0.3856, 0.6283], ["O", "1a", 0.9126, 0.8127, 0.1137], ["O", "1a", 0.9561, 0.6863, 0.3565], ["O", "1a", 1.001, 0.194, 0.3489], ["O", "1a", 0.9832, 0.2189, 0.8408]], "relaxed_in": "r²SCAN", "starting_structure": "a guess, made by putting other elements into another crystal's structure, and relaxing or resizing it with learned potentials"}, "ground_state": {"method": "r²SCAN", "program": "our DFT code", "energy_above_hull_meV_per_atom": 0, "magnetic_order": "none"}, "notes_on_the_results": {"notes": ["The remaining notes are on the crystal's structure and ground state.", "The crystal's relaxation moved far from the starting structure."]}, "run_times": {"this_property": ["Our DFT code, r²SCAN single point with Bader charges (60 atoms, 48 k-points): 3.4 min on 16 vCPUs (AMD EPYC)."]}}